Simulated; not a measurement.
{"material": "Pm-3m LaAlO₃(100) on Cm AlGa₃N₄(010) [wurtzite (11-20)]", "family": "junctions of semiconductors and insulators", "design": {"substrate": "AlGa3N4", "film": "LaAlO3 Pm-3m", "fit": 1}, "method": "One abrupt interface between two stoichiometric slabs in vacuum, at 0 K, with the film strained to the substrate. Indices are on the axes of each space group's standard setting. Each crystal was relaxed beforehand in r²SCAN+rVV10 in VASP. The learned potential PET-MAD ranked its faces and endings, and with D3 chose the arrangement, and but for magnetic metals and some other magnets set the film's thinning and inner displacements and each slab's far face, which DFT holds as they are. r²SCAN+rVV10 in our DFT code (PAW, 480 eV, dipole correction) relaxed up to 6 Å on each side of the interface, and the same atoms of each slab alone, for up to three pairs of endings. The values are those of the pair with the highest work of separation less the cost of its two cuts, which is the potential's less what the bare slabs gain in DFT. Band edges are those of the unstrained bulk crystals in HSE06, plus any spin–orbit shift from r²SCAN in VASP, lined up by the atoms' potentials in each slab's middle, and followed to the interface along any field there.", "check_against_measurements": {"summary": "The valence offsets were compared with published measurements on 103 pairs, whatever face was measured, and the conduction offsets on 40, many of them derived from measured gaps. They were 0.91 and 0.93 eV off (root mean square). Half of the valence offsets were within 0.38 eV, but 19 missed by over 1 eV, and the worst by 3.9 eV. Sorted afterwards, those with a face that is said to be made neutral by a partly filled plane, or with a warning of a field, did no better than predicting no change, and those with a gap of over 6 eV were about 1.2 eV off. The work and the dipole are unchecked. About a fifth of the library was added after this comparison: most of its magnets, ordered alloys and semimetals, every crystal of over 24 atoms, and those with Pr, Nd or a noble gas.", "properties": {"valence offset": {"bar": "missed, with a mean error in a change of 0.92 eV, against a bar of 0.35 and 1.76 for predicting no change", "least_change_taken_as_resolved": "0.95 eV"}, "conduction offset": {"bar": "missed, with a mean error in a change of 0.70 eV, against a bar of 0.35 and 1.42 for predicting no change", "least_change_taken_as_resolved": "0.95 eV"}}}, "known_limit": "Our DFT code often warns that a k-mesh, which is shifted off Γ, lacks the crystal's symmetry. For 107 bulk crystals with that warning, the HSE06 gaps were within 0.1 eV of VASP's. Its effect on the slabs is untested.", "warnings": ["AlGa₃N₄ is a small ordered cell, which stands for a crystal whose mixed atoms are usually disordered. Its gap and band edges may differ from a random one's by a few tenths of an eV.", "Nothing tests how far the two crystals would react in time, or whether this interface could be grown. Other faces, endings or oxygen contents can give very different values."], "caution": "Some of these results are doubtful; see the notes after them.", "substrate": {"formula": "AlGa3N4", "space_group": "Cm", "lattice_lengths_A": [11.642, 3.161, 5.475], "face": "(010)", "cells_in_the_ending": 1, "outer_planes_before_relaxing": "AlGa₃N₄, AlGa₃N₄ at 1.6 Å", "on_the_relaxed_bare_face": "each element's outermost atom lies at a depth of 0.0 Å for N, 0.2 Å for Ga and 0.3 Å for Al", "hse06_gap_eV": 3.73, "r2scan_rvv10_gap_without_spin_orbit_coupling_eV": 2.87, "spin_orbit_coupling_included": true, "bare_ionisation_energy_eV": 6.68, "bare_electron_affinity_eV": 2.95}, "film": {"formula": "LaAlO3", "space_group": "Pm-3m", "lattice_lengths_A": [3.775, 3.775, 3.775], "face": "(100)", "cells_in_the_ending": 4, "outer_planes_before_relaxing": "Al₄O₇, La₄O₄ at 1.9 Å", "on_the_relaxed_bare_face": "each element's outermost atom lies at a depth of 0.0 Å for O, 0.1 Å for Al and 1.9 Å for La", "note": "The lattice lengths are the unstrained crystal's, and the bare levels the strained film's.", "hse06_gap_eV": 4.87, "r2scan_rvv10_gap_without_spin_orbit_coupling_eV": 4.0, "spin_orbit_coupling_included": true, "bare_ionisation_energy_eV": 7.09, "bare_electron_affinity_eV": 2.22}, "fit": "8 cells of LaAlO₃(100) on 2 of AlGa₃N₄(010), with [01-1] along [101], in 112.5 Å² and 392 atoms; the film is strained by +2.6% and −3.8% in the plane and +0.7% along its normal", "values": {"valence_offset_eV": -1.59, "conduction_offset_eV": -0.46, "work_of_separation_J_per_m2": 2.66, "shortest_distance_across_A": 1.86, "interface_dipole_eV": -1.19, "alignment": "staggered (type II), with the lower conduction edge in LaAlO₃ and the higher valence edge in AlGa₃N₄"}, "standard_errors": {}, "definitions": {"valence_offset_eV": "The film's valence edge less the substrate's.", "conduction_offset_eV": "The film's conduction edge less the substrate's.", "work_of_separation_J_per_m2": "The energy to part the interface into two relaxed slabs, with the film still strained.", "shortest_distance_across_A": "The shortest distance between an atom of the substrate and one of the film.", "interface_dipole_eV": "How far joining raises the film's levels against the substrate's, from where a common vacuum level puts them."}, "search": ["the learned potential PET-MAD, with D3's dispersion, relaxed 64 placings of 3 pairs of endings, and has a work of separation of 2.68 J/m² for this one", "AlGa₃N₄ ends, before relaxing and in one cell of its face, in AlGa₃N₄, AlGa₃N₄ at 1.6 Å", "LaAlO₃(100) is made neutral by a partly filled outer plane, and ends, before relaxing and in 4 cells of its face, in Al₄O₇, La₄O₄ at 1.9 Å", "AlGa₃N₄'s indices are on its ordered cell's axes, and its (010) is the (11-20) face of its parent wurtzite"], "other_endings": ["in the same DFT with LaAlO₃ ending in O, La₄O₄ at 1.9 Å, which ranks 0.31 J/m² behind: valence offset −1.74 eV, conduction offset −0.61 eV, dipole −2.24 eV and work of separation 2.34 J/m², with a bare ionisation energy of 6.19 eV for LaAlO₃ and O–Al nearest across (its joined cell's furthest atom, of O, moved 0.66 Å)", "in the same DFT with LaAlO₃ ending in La₂O₂, Al₄O₈ at 1.9 Å, which ranks 1.32 J/m² behind: valence offset −0.68 eV, conduction offset +0.45 eV, dipole −2.40 eV and work of separation 1.55 J/m², with a bare ionisation energy of 4.97 eV for LaAlO₃ and O–Al nearest across (its joined cell's furthest atom, of Al, moved 0.46 Å)"], "bonding": "shortest distance across 1.86 Å (Al–N, the film's atom first); contacts within 1.17 times their covalent radii and 0.7 Å of both atoms' shortest: Al–N 7.1 per nm² at 1.86–1.90 Å, O–Al 1.8 per nm² at 1.86–1.90 Å, O–Ga 5.3 per nm² at 2.02–2.11 Å", "structure": {"cell_A": [[0.001, 10.274, 0.0], [-10.951, 0.0, 0.0], [0.0, 0.0, 51.2]], "symbols": "Ga Ga Ga Al N N N N Ga Ga Ga Al N N N N Ga Ga Ga Al N N N N Ga Ga Ga Al N N N N Ga Ga Ga Al N N N N Ga Ga Ga Al N N N N Ga Ga Ga Al N N N N Ga Ga Ga Al N N N N Ga Ga Ga Al N N N N Ga Ga Ga Al N N N N Ga Ga Ga Al N N N N Ga Ga Ga Al N N N N Ga Ga Ga Al N N N N Ga Ga Ga Al N N N N Ga Ga Ga Al N N N N Ga Ga Ga Al N N N N Ga Ga Ga Al N N N N Ga Ga Ga Al N N N N Ga Ga Ga Al N N N N Ga Ga Ga Al N N N N Ga Ga Ga Al N N N N Ga Ga Ga Al N N N N Ga Ga Ga Al N N N N Ga Ga Ga Al N N N N O La O La O La O La O Al O O Al O O Al O O Al O O La O La O La O La O Al O O Al O O Al O O Al O O La O La O La O La O Al O O Al O O Al O O Al O O La O La O La O La O Al O O Al O O Al O O Al O O La O La O La O La O Al O O Al O Al O O Al O O O La O La O La O La O Al O O Al O O Al O O Al O O La O La O La O La O Al O O Al O O Al O O Al O O La O La O La O La O Al O O Al O O Al O O Al O O La O La O La O La O Al O O Al O O Al O O Al O O La O La O La O La O Al O O Al O Al O O Al O O", "substrate_atoms": 192, "positions_from_the_learned_potential_A": [[-2.94, 5.03, 7.0], [-4.39, 2.45, 7.02], [-2.92, 10.17, 7.01], [-4.38, 7.61, 7.04], [-2.72, 3.22, 6.86], [-4.6, 0.65, 6.75], [-2.76, 8.36, 6.81], [-4.57, 5.85, 6.8], [-0.03, 0.0, 8.32], [-1.81, 7.72, 8.33], [-5.49, 5.15, 8.32], [-1.81, 2.59, 8.35], [-5.44, 8.32, 8.39], [-1.83, 5.78, 8.36], [-0.04, 3.2, 8.37], [-1.83, 0.69, 8.36], [-2.74, 5.14, 9.97], [-4.56, 2.58, 9.98], [-2.74, 0.01, 9.98], [-4.55, 7.72, 9.98], [-2.69, 3.17, 9.96], [-4.58, 0.63, 9.94], [-2.76, 8.34, 9.95], [-4.57, 5.81, 9.95], [0.0, 10.27, 11.54], [-1.82, 7.72, 11.54], [-5.47, 5.16, 11.54], [-1.82, 2.59, 11.54], [-5.43, 8.31, 11.54], [-1.82, 5.77, 11.54], [-0.03, 3.21, 11.54], [-1.82, 0.69, 11.54], [-2.74, 5.14, 13.12], [-4.56, 2.58, 13.12], [-2.73, 0.02, 13.12], [-4.56, 7.72, 13.12], [-2.7, 3.17, 13.12], [-4.56, 0.64, 13.12], [-2.77, 8.34, 13.12], [-4.55, 5.83, 13.12], [0.0, 10.27, 14.7], [-1.82, 7.72, 14.7], [-5.47, 5.16, 14.7], [-1.82, 2.59, 14.7], [-5.43, 8.31, 14.7], [-1.82, 5.77, 14.7], [-0.03, 3.21, 14.7], [-1.82, 0.69, 14.7], [-2.74, 5.14, 16.28], [-4.56, 2.58, 16.28], [-2.73, 0.02, 16.28], [-4.56, 7.72, 16.28], [-2.7, 3.17, 16.28], [-4.56, 0.64, 16.28], [-2.77, 8.34, 16.28], [-4.55, 5.83, 16.28], [0.0, 10.27, 17.86], [-1.82, 7.72, 17.86], [-5.47, 5.16, 17.86], [-1.82, 2.59, 17.86], [-5.43, 8.31, 17.86], [-1.82, 5.77, 17.86], [-0.03, 3.21, 17.86], [-1.82, 0.69, 17.86], [-2.74, 5.14, 19.43], [-4.56, 2.59, 19.43], [-2.72, 0.02, 19.43], [-4.56, 7.72, 19.43], [-2.7, 3.18, 19.43], [-4.55, 0.64, 19.43], [-2.78, 8.34, 19.43], [-4.55, 5.82, 19.43], [-10.94, 10.27, 21.0], [-1.83, 7.72, 21.01], [-5.46, 5.15, 21.0], [-1.83, 2.58, 21.01], [-5.45, 8.32, 21.01], [-1.81, 5.78, 21.0], [-0.05, 3.21, 21.02], [-1.8, 0.69, 21.0], [-2.72, 5.12, 22.58], [-4.59, 2.59, 22.61], [-2.68, 0.02, 22.59], [-4.58, 7.71, 22.59], [-2.74, 3.18, 22.58], [-4.51, 0.65, 22.58], [-2.81, 8.36, 22.58], [-4.52, 5.83, 22.57], [-10.89, 10.25, 24.11], [-1.85, 7.69, 24.1], [-5.41, 5.13, 24.1], [-1.9, 2.55, 24.14], [-5.53, 8.29, 24.1], [-1.78, 5.78, 24.08], [-0.12, 3.16, 24.14], [-1.7, 0.7, 24.09], [-8.41, 5.03, 7.0], [-9.87, 2.45, 7.02], [-8.39, 10.17, 7.01], [-9.86, 7.61, 7.04], [-8.2, 3.22, 6.86], [-10.07, 0.65, 6.75], [-8.24, 8.36, 6.81], [-10.05, 5.85, 6.8], [-5.5, 0.0, 8.32], [-7.28, 7.72, 8.33], [-0.01, 5.15, 8.32], [-7.29, 2.59, 8.35], [-10.91, 8.32, 8.39], [-7.3, 5.78, 8.36], [-5.52, 3.2, 8.37], [-7.3, 0.69, 8.36], [-8.22, 5.14, 9.97], [-10.03, 2.58, 9.98], [-8.21, 0.01, 9.98], [-10.03, 7.72, 9.98], [-8.17, 3.17, 9.96], [-10.05, 0.63, 9.94], [-8.24, 8.34, 9.95], [-10.04, 5.81, 9.95], [-5.47, 10.27, 11.54], [-7.3, 7.72, 11.54], [-10.94, 5.16, 11.54], [-7.3, 2.59, 11.54], [-10.91, 8.31, 11.54], [-7.3, 5.77, 11.54], [-5.51, 3.21, 11.54], [-7.29, 0.69, 11.54], [-8.21, 5.14, 13.12], [-10.04, 2.58, 13.12], [-8.2, 0.02, 13.12], [-10.03, 7.72, 13.12], [-8.17, 3.17, 13.12], [-10.04, 0.64, 13.12], [-8.25, 8.34, 13.12], [-10.03, 5.83, 13.12], [-5.47, 10.27, 14.7], [-7.3, 7.72, 14.7], [-10.94, 5.16, 14.7], [-7.3, 2.59, 14.7], [-10.91, 8.31, 14.7], [-7.3, 5.77, 14.7], [-5.51, 3.21, 14.7], [-7.29, 0.69, 14.7], [-8.21, 5.14, 16.28], [-10.04, 2.58, 16.28], [-8.2, 0.02, 16.28], [-10.03, 7.72, 16.28], [-8.17, 3.17, 16.28], [-10.04, 0.64, 16.28], [-8.25, 8.34, 16.28], [-10.03, 5.83, 16.28], [-5.47, 10.27, 17.86], [-7.3, 7.72, 17.86], [-10.94, 5.16, 17.86], [-7.3, 2.59, 17.86], [-10.91, 8.31, 17.86], [-7.3, 5.77, 17.86], [-5.51, 3.21, 17.86], [-7.29, 0.69, 17.86], [-8.21, 5.13, 19.44], [-10.04, 2.59, 19.44], [-8.2, 0.02, 19.43], [-10.04, 7.72, 19.43], [-8.18, 3.18, 19.44], [-10.03, 0.64, 19.43], [-8.25, 8.34, 19.44], [-10.02, 5.82, 19.43], [-5.46, 0.0, 21.0], [-7.3, 7.72, 21.01], [-10.93, 5.15, 21.0], [-7.31, 2.59, 21.02], [-10.92, 8.31, 21.0], [-7.29, 5.77, 21.02], [-5.52, 3.2, 21.01], [-7.28, 0.69, 20.99], [-8.17, 5.13, 22.62], [-10.06, 2.58, 22.6], [-8.19, 0.02, 22.57], [-10.06, 7.72, 22.58], [-8.21, 3.19, 22.6], [-9.99, 0.65, 22.57], [-8.29, 8.35, 22.57], [-9.99, 5.82, 22.6], [-5.49, 10.25, 24.05], [-7.38, 7.73, 24.12], [-0.02, 5.11, 24.06], [-7.35, 2.53, 24.15], [-0.04, 8.34, 24.06], [-7.19, 5.82, 24.14], [-5.6, 3.23, 24.1], [-7.23, 0.67, 24.06], [-0.96, 1.87, 44.45], [-7.84, 3.15, 42.85], [-10.21, 3.33, 42.98], [-5.16, 5.84, 43.15], [-2.66, 0.39, 42.98], [-5.03, 0.57, 42.86], [-2.37, 5.73, 43.13], [-2.24, 3.03, 43.15], [-5.03, 3.13, 43.12], [-10.52, 3.15, 41.11], [-3.68, 6.99, 41.09], [-3.69, 9.56, 40.85], [-2.35, 0.57, 41.11], [-6.44, 4.43, 41.18], [-0.96, 1.86, 41.34], [-2.35, 5.67, 41.18], [-0.94, 4.43, 41.17], [-6.44, 1.86, 41.16], [-5.04, 3.18, 41.18], [-3.73, 1.85, 41.09], [-3.69, 4.42, 41.04], [-7.77, 3.13, 39.21], [-10.65, 3.08, 39.23], [-5.06, 5.7, 39.23], [-2.21, 0.64, 39.23], [-5.11, 0.59, 39.21], [-2.28, 5.72, 39.23], [-2.34, 3.16, 39.23], [-5.12, 3.14, 39.23], [-10.54, 3.14, 37.33], [-3.7, 7.0, 37.33], [-3.7, 9.56, 37.33], [-2.33, 0.57, 37.33], [-6.43, 4.43, 37.33], [-0.96, 1.86, 37.33], [-2.33, 5.71, 37.33], [-0.96, 4.43, 37.33], [-6.43, 1.86, 37.33], [-5.07, 3.14, 37.33], [-3.7, 1.86, 37.33], [-3.7, 4.43, 37.33], [-7.8, 3.14, 35.43], [-10.54, 3.14, 35.43], [-5.07, 5.71, 35.43], [-2.33, 0.57, 35.43], [-5.07, 0.57, 35.43], [-2.33, 5.71, 35.43], [-2.33, 3.14, 35.43], [-5.07, 3.14, 35.43], [-10.54, 3.14, 33.53], [-3.7, 7.0, 33.53], [-3.7, 9.56, 33.53], [-2.33, 0.57, 33.53], [-6.43, 4.43, 33.53], [-0.96, 1.86, 33.53], [-2.33, 5.71, 33.53], [-0.96, 4.43, 33.53], [-6.43, 1.86, 33.53], [-5.07, 3.14, 33.53], [-3.7, 1.86, 33.53], [-3.7, 4.43, 33.53], [-7.8, 3.14, 31.63], [-10.54, 3.14, 31.63], [-5.07, 5.71, 31.63], [-2.33, 0.57, 31.63], [-5.07, 0.57, 31.63], [-2.33, 5.71, 31.63], [-2.33, 3.14, 31.63], [-5.07, 3.14, 31.63], [-10.51, 3.12, 29.75], [-3.73, 6.97, 29.84], [-3.67, 9.52, 29.73], [-2.37, 0.58, 29.71], [-6.41, 4.45, 29.66], [-0.98, 1.88, 29.67], [-2.36, 5.72, 29.73], [-0.92, 4.44, 29.65], [-6.46, 1.88, 29.67], [-5.02, 3.13, 29.74], [-3.73, 1.82, 29.85], [-3.67, 4.41, 29.81], [-7.74, 3.1, 27.85], [-10.32, 2.95, 27.61], [-5.05, 5.66, 27.9], [-2.56, 0.7, 27.76], [-5.11, 0.57, 27.84], [-2.59, 5.77, 27.82], [-2.31, 3.16, 27.86], [-4.77, 3.17, 27.8], [-10.25, 3.29, 25.8], [-3.19, 7.51, 25.63], [-4.11, 10.09, 25.64], [-2.46, 0.52, 25.81], [-6.57, 4.49, 26.34], [-2.32, 5.72, 25.89], [-1.11, 4.32, 26.32], [-6.25, 1.81, 26.29], [-5.1, 3.24, 25.92], [-2.99, 2.33, 25.63], [-4.1, 4.92, 25.69], [-6.44, 7.0, 44.45], [-2.37, 8.29, 42.85], [-4.74, 8.47, 42.98], [-10.63, 0.7, 43.15], [-8.13, 5.52, 42.98], [-10.5, 5.71, 42.86], [-7.84, 0.59, 43.13], [-7.72, 8.17, 43.15], [-10.5, 8.26, 43.12], [-5.04, 8.28, 41.11], [-9.16, 1.86, 41.09], [-9.17, 4.42, 40.85], [-7.83, 5.71, 41.11], [-0.97, 9.57, 41.18], [-6.44, 7.0, 41.34], [-7.83, 0.54, 41.18], [-6.41, 9.57, 41.17], [-0.96, 7.0, 41.16], [-10.51, 8.32, 41.18], [-9.2, 6.99, 41.09], [-9.16, 9.56, 41.04], [-2.29, 8.27, 39.21], [-5.18, 8.22, 39.23], [-10.54, 0.57, 39.23], [-7.69, 5.77, 39.23], [-10.58, 5.73, 39.21], [-7.75, 0.58, 39.23], [-7.81, 8.29, 39.23], [-10.59, 8.27, 39.23], [-5.06, 8.28, 37.33], [-9.17, 1.86, 37.33], [-9.17, 4.43, 37.33], [-7.8, 5.71, 37.33], [-0.96, 9.56, 37.33], [-6.43, 7.0, 37.33], [-7.8, 0.57, 37.33], [-6.43, 9.56, 37.33], [-0.96, 7.0, 37.33], [-10.54, 8.28, 37.33], [-9.17, 7.0, 37.33], [-9.17, 9.56, 37.33], [-2.33, 8.28, 35.43], [-5.06, 8.28, 35.43], [-10.54, 0.57, 35.43], [-7.8, 5.71, 35.43], [-10.54, 5.71, 35.43], [-7.8, 0.57, 35.43], [-7.8, 8.28, 35.43], [-10.54, 8.28, 35.43], [-5.06, 8.28, 33.53], [-9.17, 1.86, 33.53], [-9.17, 4.43, 33.53], [-7.8, 5.71, 33.53], [-0.96, 9.56, 33.53], [-6.43, 7.0, 33.53], [-7.8, 0.57, 33.53], [-6.43, 9.56, 33.53], [-0.96, 7.0, 33.53], [-10.54, 8.28, 33.53], [-9.17, 7.0, 33.53], [-9.17, 9.56, 33.53], [-2.33, 8.28, 31.63], [-5.06, 8.28, 31.63], [-10.54, 0.57, 31.63], [-7.8, 5.71, 31.63], [-10.54, 5.71, 31.63], [-7.8, 0.57, 31.63], [-7.8, 8.28, 31.63], [-10.54, 8.28, 31.63], [-5.03, 8.27, 29.74], [-9.21, 1.83, 29.83], [-9.15, 4.38, 29.72], [-7.84, 5.72, 29.71], [-0.93, 9.59, 29.66], [-6.45, 7.02, 29.68], [-7.83, 0.59, 29.73], [-6.39, 9.59, 29.65], [-0.98, 7.02, 29.68], [-10.5, 8.27, 29.74], [-9.21, 6.96, 29.85], [-9.14, 9.54, 29.81], [-2.23, 8.26, 27.82], [-4.86, 8.12, 27.65], [-10.53, 0.5, 27.88], [-8.02, 5.85, 27.77], [-10.6, 5.7, 27.84], [-8.06, 0.62, 27.8], [-7.79, 8.31, 27.89], [-10.24, 8.31, 27.81], [-4.8, 8.44, 25.82], [-8.62, 2.41, 25.55], [-9.59, 4.95, 25.64], [-7.96, 5.66, 25.85], [-1.07, 9.65, 26.31], [-7.77, 0.56, 25.87], [-6.57, 9.42, 26.29], [-0.75, 6.96, 26.29], [-10.46, 8.3, 25.88], [-8.61, 7.46, 25.69], [-9.55, 10.06, 25.68]], "relaxed_positions_A": [[-2.94, 5.03, 7.0], [-4.39, 2.45, 7.02], [-2.92, 10.17, 7.01], [-4.38, 7.61, 7.04], [-2.72, 3.22, 6.86], [-4.6, 0.65, 6.75], [-2.76, 8.36, 6.81], [-4.57, 5.85, 6.8], [-0.03, 0.0, 8.32], [-1.81, 7.72, 8.33], [-5.49, 5.15, 8.32], [-1.81, 2.59, 8.35], [-5.44, 8.32, 8.39], [-1.83, 5.78, 8.36], [-0.04, 3.2, 8.37], [-1.83, 0.69, 8.36], [-2.74, 5.14, 9.97], [-4.56, 2.58, 9.98], [-2.74, 0.01, 9.98], [-4.55, 7.72, 9.98], [-2.69, 3.17, 9.96], [-4.58, 0.63, 9.94], [-2.76, 8.34, 9.95], [-4.57, 5.81, 9.95], [0.0, 10.27, 11.54], [-1.82, 7.72, 11.54], [-5.47, 5.16, 11.54], [-1.82, 2.59, 11.54], [-5.43, 8.31, 11.54], [-1.82, 5.77, 11.54], [-0.03, 3.21, 11.54], [-1.82, 0.69, 11.54], [-2.74, 5.14, 13.12], [-4.56, 2.58, 13.12], [-2.73, 0.02, 13.12], [-4.56, 7.72, 13.12], [-2.7, 3.17, 13.12], [-4.56, 0.64, 13.12], [-2.77, 8.34, 13.12], [-4.55, 5.83, 13.12], [0.0, 10.27, 14.7], [-1.82, 7.72, 14.7], [-5.47, 5.16, 14.7], [-1.82, 2.59, 14.7], [-5.43, 8.31, 14.7], [-1.82, 5.77, 14.7], [-0.03, 3.21, 14.7], [-1.82, 0.69, 14.7], [-2.74, 5.14, 16.28], [-4.56, 2.58, 16.28], [-2.73, 0.02, 16.28], [-4.56, 7.72, 16.28], [-2.7, 3.17, 16.28], [-4.56, 0.64, 16.28], [-2.77, 8.34, 16.28], [-4.55, 5.83, 16.28], [0.0, 10.27, 17.86], [-1.82, 7.72, 17.86], [-5.47, 5.16, 17.86], [-1.82, 2.59, 17.86], [-5.43, 8.31, 17.86], [-1.82, 5.77, 17.86], [-0.03, 3.21, 17.86], [-1.82, 0.69, 17.86], [-2.73, 5.13, 19.43], [-4.56, 2.58, 19.44], [-2.72, 0.02, 19.43], [-4.56, 7.72, 19.43], [-2.7, 3.18, 19.43], [-4.55, 0.64, 19.43], [-2.77, 8.34, 19.43], [-4.55, 5.82, 19.44], [-10.94, 10.27, 21.01], [-1.83, 7.72, 21.01], [-5.46, 5.15, 21.01], [-1.83, 2.59, 21.01], [-5.45, 8.32, 21.01], [-1.81, 5.78, 21.0], [-0.04, 3.21, 21.02], [-1.8, 0.69, 21.0], [-2.72, 5.13, 22.58], [-4.59, 2.59, 22.6], [-2.69, 0.02, 22.59], [-4.58, 7.71, 22.58], [-2.74, 3.18, 22.58], [-4.51, 0.65, 22.58], [-2.81, 8.36, 22.59], [-4.52, 5.83, 22.57], [-10.89, 10.25, 24.11], [-1.85, 7.69, 24.11], [-5.41, 5.13, 24.1], [-1.91, 2.56, 24.14], [-5.53, 8.3, 24.1], [-1.78, 5.78, 24.08], [-0.12, 3.16, 24.14], [-1.7, 0.7, 24.09], [-8.41, 5.03, 7.0], [-9.87, 2.45, 7.02], [-8.39, 10.17, 7.01], [-9.86, 7.61, 7.04], [-8.2, 3.22, 6.86], [-10.07, 0.65, 6.75], [-8.24, 8.36, 6.81], [-10.05, 5.85, 6.8], [-5.5, 0.0, 8.32], [-7.28, 7.72, 8.33], [-0.01, 5.15, 8.32], [-7.29, 2.59, 8.35], [-10.91, 8.32, 8.39], [-7.3, 5.78, 8.36], [-5.52, 3.2, 8.37], [-7.3, 0.69, 8.36], [-8.22, 5.14, 9.97], [-10.03, 2.58, 9.98], [-8.21, 0.01, 9.98], [-10.03, 7.72, 9.98], [-8.17, 3.17, 9.96], [-10.05, 0.63, 9.94], [-8.24, 8.34, 9.95], [-10.04, 5.81, 9.95], [-5.47, 10.27, 11.54], [-7.3, 7.72, 11.54], [-10.94, 5.16, 11.54], [-7.3, 2.59, 11.54], [-10.91, 8.31, 11.54], [-7.3, 5.77, 11.54], [-5.51, 3.21, 11.54], [-7.29, 0.69, 11.54], [-8.21, 5.14, 13.12], [-10.04, 2.58, 13.12], [-8.2, 0.02, 13.12], [-10.03, 7.72, 13.12], [-8.17, 3.17, 13.12], [-10.04, 0.64, 13.12], [-8.25, 8.34, 13.12], [-10.03, 5.83, 13.12], [-5.47, 10.27, 14.7], [-7.3, 7.72, 14.7], [-10.94, 5.16, 14.7], [-7.3, 2.59, 14.7], [-10.91, 8.31, 14.7], [-7.3, 5.77, 14.7], [-5.51, 3.21, 14.7], [-7.29, 0.69, 14.7], [-8.21, 5.14, 16.28], [-10.04, 2.58, 16.28], [-8.2, 0.02, 16.28], [-10.03, 7.72, 16.28], [-8.17, 3.17, 16.28], [-10.04, 0.64, 16.28], [-8.25, 8.34, 16.28], [-10.03, 5.83, 16.28], [-5.47, 10.27, 17.86], [-7.3, 7.72, 17.86], [-10.94, 5.16, 17.86], [-7.3, 2.59, 17.86], [-10.91, 8.31, 17.86], [-7.3, 5.77, 17.86], [-5.51, 3.21, 17.86], [-7.29, 0.69, 17.86], [-8.21, 5.13, 19.44], [-10.04, 2.58, 19.44], [-8.2, 0.02, 19.43], [-10.04, 7.72, 19.43], [-8.18, 3.18, 19.44], [-10.03, 0.64, 19.43], [-8.25, 8.34, 19.44], [-10.02, 5.82, 19.44], [-5.46, 0.0, 21.0], [-7.3, 7.72, 21.01], [-10.93, 5.15, 21.01], [-7.31, 2.59, 21.02], [-10.92, 8.31, 21.0], [-7.29, 5.78, 21.02], [-5.52, 3.21, 21.0], [-7.28, 0.69, 20.99], [-8.17, 5.14, 22.62], [-10.06, 2.58, 22.6], [-8.19, 0.02, 22.57], [-10.06, 7.72, 22.58], [-8.21, 3.19, 22.6], [-9.99, 0.65, 22.57], [-8.29, 8.36, 22.57], [-9.99, 5.82, 22.6], [-5.49, 10.26, 24.06], [-7.38, 7.73, 24.12], [-0.02, 5.12, 24.07], [-7.35, 2.54, 24.16], [-0.04, 8.34, 24.06], [-7.19, 5.83, 24.14], [-5.59, 3.23, 24.1], [-7.23, 0.68, 24.07], [-0.97, 1.86, 44.48], [-7.84, 3.15, 42.89], [-10.22, 3.33, 43.01], [-5.16, 5.83, 43.18], [-2.66, 0.38, 43.01], [-5.03, 0.57, 42.89], [-2.37, 5.72, 43.16], [-2.24, 3.03, 43.18], [-5.03, 3.12, 43.16], [-10.52, 3.14, 41.14], [-3.68, 6.99, 41.12], [-3.69, 9.55, 40.88], [-2.35, 0.57, 41.14], [-6.45, 4.42, 41.21], [-0.97, 1.86, 41.37], [-2.36, 5.67, 41.22], [-0.94, 4.43, 41.2], [-6.44, 1.86, 41.19], [-5.04, 3.17, 41.22], [-3.73, 1.84, 41.12], [-3.69, 4.41, 41.07], [-7.77, 3.13, 39.24], [-10.65, 3.07, 39.26], [-5.06, 5.7, 39.26], [-2.22, 0.63, 39.26], [-5.11, 0.59, 39.24], [-2.28, 5.71, 39.26], [-2.34, 3.15, 39.26], [-5.12, 3.13, 39.26], [-10.54, 3.14, 37.36], [-3.7, 6.99, 37.36], [-3.7, 9.56, 37.36], [-2.33, 0.57, 37.36], [-6.44, 4.42, 37.36], [-0.96, 1.85, 37.36], [-2.33, 5.71, 37.36], [-0.96, 4.42, 37.36], [-6.44, 1.85, 37.36], [-5.07, 3.14, 37.36], [-3.7, 1.85, 37.36], [-3.7, 4.42, 37.36], [-7.81, 3.14, 35.46], [-10.54, 3.14, 35.46], [-5.07, 5.71, 35.46], [-2.33, 0.57, 35.46], [-5.07, 0.57, 35.46], [-2.33, 5.71, 35.46], [-2.33, 3.14, 35.46], [-5.07, 3.14, 35.46], [-10.54, 3.14, 33.56], [-3.7, 6.99, 33.56], [-3.7, 9.56, 33.56], [-2.33, 0.57, 33.56], [-6.44, 4.42, 33.56], [-0.96, 1.85, 33.56], [-2.33, 5.71, 33.56], [-0.96, 4.42, 33.56], [-6.44, 1.85, 33.56], [-5.07, 3.14, 33.56], [-3.7, 1.85, 33.56], [-3.7, 4.42, 33.56], [-7.81, 3.14, 31.66], [-10.54, 3.14, 31.66], [-5.07, 5.71, 31.66], [-2.33, 0.57, 31.66], [-5.07, 0.57, 31.66], [-2.33, 5.71, 31.66], [-2.33, 3.14, 31.66], [-5.07, 3.14, 31.66], [-10.52, 3.12, 29.77], [-3.74, 6.96, 29.86], [-3.67, 9.51, 29.75], [-2.37, 0.58, 29.73], [-6.4, 4.45, 29.68], [-0.98, 1.88, 29.7], [-2.36, 5.72, 29.75], [-0.91, 4.44, 29.67], [-6.47, 1.89, 29.69], [-5.03, 3.13, 29.76], [-3.74, 1.81, 29.88], [-3.67, 4.4, 29.83], [-7.75, 3.11, 27.85], [-10.33, 2.94, 27.62], [-5.05, 5.66, 27.91], [-2.55, 0.69, 27.77], [-5.11, 0.56, 27.86], [-2.59, 5.77, 27.83], [-2.32, 3.16, 27.87], [-4.77, 3.16, 27.81], [-10.25, 3.29, 25.8], [-3.19, 7.52, 25.64], [-4.1, 10.09, 25.65], [-2.46, 0.52, 25.82], [-6.56, 4.49, 26.34], [-2.32, 5.72, 25.9], [-1.1, 4.32, 26.33], [-6.25, 1.81, 26.29], [-5.1, 3.23, 25.92], [-2.99, 2.33, 25.64], [-4.1, 4.91, 25.71], [-6.44, 7.0, 44.48], [-2.37, 8.29, 42.89], [-4.74, 8.46, 43.01], [-10.64, 0.7, 43.18], [-8.13, 5.52, 43.01], [-10.51, 5.7, 42.89], [-7.84, 0.59, 43.16], [-7.72, 8.16, 43.18], [-10.5, 8.26, 43.16], [-5.05, 8.28, 41.14], [-9.16, 1.85, 41.12], [-9.17, 4.42, 40.88], [-7.83, 5.7, 41.14], [-0.97, 9.56, 41.21], [-6.44, 7.0, 41.37], [-7.83, 0.53, 41.22], [-6.42, 9.57, 41.2], [-0.96, 6.99, 41.19], [-10.52, 8.31, 41.22], [-9.2, 6.98, 41.12], [-9.17, 9.55, 41.07], [-2.29, 8.26, 39.24], [-5.18, 8.21, 39.26], [-10.54, 0.56, 39.26], [-7.69, 5.77, 39.26], [-10.59, 5.72, 39.24], [-7.75, 0.58, 39.26], [-7.82, 8.29, 39.26], [-10.59, 8.27, 39.26], [-5.07, 8.27, 37.36], [-9.17, 1.85, 37.36], [-9.17, 4.42, 37.36], [-7.81, 5.71, 37.36], [-0.96, 9.56, 37.36], [-6.44, 6.99, 37.36], [-7.81, 0.57, 37.36], [-6.44, 9.56, 37.36], [-0.96, 6.99, 37.36], [-10.54, 8.27, 37.36], [-9.17, 6.99, 37.36], [-9.17, 9.56, 37.36], [-2.33, 8.27, 35.46], [-5.07, 8.27, 35.46], [-10.54, 0.57, 35.46], [-7.81, 5.71, 35.46], [-10.54, 5.71, 35.46], [-7.81, 0.57, 35.46], [-7.81, 8.27, 35.46], [-10.54, 8.27, 35.46], [-5.07, 8.27, 33.56], [-9.17, 1.85, 33.56], [-9.17, 4.42, 33.56], [-7.81, 5.71, 33.56], [-0.96, 9.56, 33.56], [-6.44, 6.99, 33.56], [-7.81, 0.57, 33.56], [-6.44, 9.56, 33.56], [-0.96, 6.99, 33.56], [-10.54, 8.27, 33.56], [-9.17, 6.99, 33.56], [-9.17, 9.56, 33.56], [-2.33, 8.27, 31.66], [-5.07, 8.27, 31.66], [-10.54, 0.57, 31.66], [-7.81, 5.71, 31.66], [-10.54, 5.71, 31.66], [-7.81, 0.57, 31.66], [-7.81, 8.27, 31.66], [-10.54, 8.27, 31.66], [-5.04, 8.26, 29.77], [-9.22, 1.83, 29.85], [-9.14, 4.37, 29.74], [-7.84, 5.71, 29.73], [-0.93, 9.59, 29.68], [-6.46, 7.02, 29.71], [-7.84, 0.58, 29.75], [-6.39, 9.59, 29.67], [-0.99, 7.02, 29.69], [-10.5, 8.27, 29.76], [-9.21, 6.95, 29.88], [-9.14, 9.54, 29.84], [-2.25, 8.26, 27.83], [-4.87, 8.11, 27.65], [-10.54, 0.51, 27.89], [-8.02, 5.84, 27.78], [-10.6, 5.7, 27.86], [-8.07, 0.62, 27.82], [-7.8, 8.3, 27.9], [-10.24, 8.3, 27.83], [-4.8, 8.44, 25.82], [-8.63, 2.42, 25.56], [-9.59, 4.94, 25.65], [-7.96, 5.66, 25.85], [-1.07, 9.65, 26.31], [-7.78, 0.55, 25.88], [-6.57, 9.41, 26.3], [-0.76, 6.96, 26.3], [-10.47, 8.31, 25.89], [-8.6, 7.46, 25.7], [-9.55, 10.06, 25.69]], "largest_force_eV_per_A": 0.02}, "notes_on_the_results": {"warnings": ["LaAlO₃'s bare levels, and so the dipole, are those of its partly filled plane, and may be far from a real surface's. So may the line-up, where the crystals hardly bond."]}, "run_times": ["structure search with the learned potential PET-MAD and D3 (392 atoms): 1,665 s on 16 vCPUs (AMD EPYC).", "r²SCAN+rVV10 potentials and edges of a bulk crystal in our DFT code, 2 runs (5 to 8 atoms): 4 to 8 s each on 16 vCPUs (AMD EPYC, Intel Xeon).", "HSE06 band edges of a bulk crystal in our DFT code, 2 runs (5 to 8 atoms): 5 to 14 s each on 16 vCPUs (AMD EPYC, Intel Xeon).", "r²SCAN+rVV10 relaxation of a slab in our DFT code, 7 runs (192 to 392 atoms): 175 to 3,896 s each on 16 vCPUs (Intel Xeon).", "r²SCAN+rVV10 single point of a slab in our DFT code, 7 runs (192 to 392 atoms): 61 to 1,125 s each on 16 vCPUs (Intel Xeon)."]}